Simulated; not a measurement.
{"material": "P6₃mc ZnS(10-10) [4H polytype] on P6₃/mmc LaSeF(0001)", "family": "junctions of semiconductors and insulators", "design": {"substrate": "LaSeF", "film": "ZnS P6_3mc", "fit": 1}, "method": "One abrupt interface between two stoichiometric slabs in vacuum, at 0 K, with the film strained to the substrate. Indices are on the axes of each space group's standard setting. Each crystal was relaxed beforehand in r²SCAN+rVV10 in VASP. The learned potential PET-MAD ranked its faces and endings, and with D3 chose the arrangement, and but for magnetic metals and some other magnets set the film's thinning and inner displacements and each slab's far face, which DFT holds as they are. r²SCAN+rVV10 in our DFT code (PAW, 480 eV, dipole correction) relaxed up to 6 Å on each side of the interface, and the same atoms of each slab alone, for up to three pairs of endings. The values are those of the pair with the highest work of separation less the cost of its two cuts, which is the potential's less what the bare slabs gain in DFT. Band edges are those of the unstrained bulk crystals in HSE06, plus any spin–orbit shift from r²SCAN in VASP, lined up by the atoms' potentials in each slab's middle, and followed to the interface along any field there.", "check_against_measurements": {"summary": "The valence offsets were compared with published measurements on 103 pairs, whatever face was measured, and the conduction offsets on 40, many of them derived from measured gaps. They were 0.91 and 0.93 eV off (root mean square). Half of the valence offsets were within 0.38 eV, but 19 missed by over 1 eV, and the worst by 3.9 eV. Sorted afterwards, those with a face that is said to be made neutral by a partly filled plane, or with a warning of a field, did no better than predicting no change, and those with a gap of over 6 eV were about 1.2 eV off. The work and the dipole are unchecked. About a fifth of the library was added after this comparison: most of its magnets, ordered alloys and semimetals, every crystal of over 24 atoms, and those with Pr, Nd or a noble gas.", "properties": {"valence offset": {"bar": "missed, with a mean error in a change of 0.92 eV, against a bar of 0.35 and 1.76 for predicting no change", "least_change_taken_as_resolved": "0.95 eV"}, "conduction offset": {"bar": "missed, with a mean error in a change of 0.70 eV, against a bar of 0.35 and 1.42 for predicting no change", "least_change_taken_as_resolved": "0.95 eV"}}}, "warnings": ["Nothing tests how far the two crystals would react in time, or whether this interface could be grown. Other faces, endings or oxygen contents can give very different values."], "caution": "Some of these results are doubtful; see the notes after them.", "substrate": {"formula": "LaSeF", "space_group": "P6_3/mmc", "lattice_lengths_A": [4.205, 4.205, 8.193], "face": "(0001)", "cells_in_the_ending": 2, "outer_planes_before_relaxing": "LaF, Se₂ at 2.0 Å", "on_the_relaxed_bare_face": "each element's outermost atom lies at a depth of 0.0 Å for F, 1.1 Å for La and 2.7 Å for Se", "hse06_gap_eV": 2.45, "r2scan_rvv10_gap_without_spin_orbit_coupling_eV": 2.08, "spin_orbit_coupling_included": true, "bare_ionisation_energy_eV": 4.54, "bare_electron_affinity_eV": 2.1}, "film": {"formula": "ZnS", "space_group": "P6_3mc", "lattice_lengths_A": [3.796, 3.796, 12.425], "face": "(10-10)", "cells_in_the_ending": 1, "outer_planes_before_relaxing": "ZnS, Zn₂S₂ at 1.1 Å, ZnS at 2.2 Å", "on_the_relaxed_bare_face": "each element's outermost atom lies at a depth of 0.0 Å for S and 0.7 Å for Zn", "note": "The lattice lengths are the unstrained crystal's, and the bare levels the strained film's.", "hse06_gap_eV": 3.44, "r2scan_rvv10_gap_without_spin_orbit_coupling_eV": 2.73, "spin_orbit_coupling_included": true, "bare_ionisation_energy_eV": 6.85, "bare_electron_affinity_eV": 3.41}, "fit": "2 cells of ZnS(10-10) on 6 of LaSeF(0001), with [1-210] along [01-10], in 91.9 Å² and 186 atoms; the film is strained by +1.5% and −4.1% in the plane and +1.3% along its normal", "values": {"valence_offset_eV": -1.67, "conduction_offset_eV": -0.68, "work_of_separation_J_per_m2": 0.47, "shortest_distance_across_A": 1.99, "interface_dipole_eV": 0.64, "alignment": "staggered (type II), with the lower conduction edge in ZnS and the higher valence edge in LaSeF"}, "standard_errors": {}, "definitions": {"valence_offset_eV": "The film's valence edge less the substrate's.", "conduction_offset_eV": "The film's conduction edge less the substrate's.", "work_of_separation_J_per_m2": "The energy to part the interface into two relaxed slabs, with the film still strained.", "shortest_distance_across_A": "The shortest distance between an atom of the substrate and one of the film.", "interface_dipole_eV": "How far joining raises the film's levels against the substrate's, from where a common vacuum level puts them."}, "search": ["the learned potential PET-MAD, with D3's dispersion, relaxed 32 placings of 2 pairs of endings, and has a work of separation of 0.54 J/m² for this one", "LaSeF(0001) is made neutral by a partly filled outer plane, and ends, before relaxing and in 2 cells of its face, in LaF, Se₂ at 2.0 Å", "ZnS ends, before relaxing and in one cell of its face, in ZnS, Zn₂S₂ at 1.1 Å, ZnS at 2.2 Å", "this ZnS is the 4H polytype, with four planes of anions to a repeat"], "other_endings": ["in the same DFT with LaSeF ending in Se, La₂F₂ at 2.0 Å, which ranks 0.09 J/m² behind: valence offset +0.94 eV, conduction offset +1.93 eV, dipole +0.68 eV and work of separation 0.46 J/m², with a bare ionisation energy of 7.11 eV for LaSeF and Zn–Se nearest across (its joined cell's furthest atom, of F, moved 0.70 Å)"], "bonding": "shortest distance across 1.99 Å (Zn–F, the film's atom first); contacts within 1.17 times their covalent radii and 0.7 Å of both atoms' shortest: Zn–F 2.2 per nm² at 1.99–2.03 Å, S–La 3.3 per nm² at 3.02–3.33 Å, Zn–La 1.1 per nm² at 3.70 Å", "structure": {"cell_A": [[-6.308, -3.642, 0.0], [6.308, -10.926, 0.0], [0.0, 0.0, 56.0]], "symbols": "La F Se Se La F La F Se Se La F La F Se Se La F La F Se Se La F La F Se Se La F La F Se Se La F La F Se Se La F La F Se Se La F La F Se Se La F La F Se Se La F La F Se Se La F La F Se Se La F La F Se Se La F La F Se Se La F La F Se Se La F Zn S Zn Zn S S Zn S Zn S Zn Zn S S Zn S Zn S Zn Zn S S Zn S Zn S Zn Zn S S Zn S Zn S Zn Zn S S Zn S Zn S Zn Zn S S Zn S Zn S Zn Zn S S Zn S Zn S Zn Zn S S Zn S Zn S Zn Zn S S Zn S Zn S Zn Zn S S Zn S Zn S Zn Zn S S Zn S Zn S Zn Zn S S Zn S", "substrate_atoms": 90, "positions_from_the_learned_potential_A": [[-0.21, -9.84, 8.02], [-1.53, -8.17, 6.91], [4.2, -7.28, 9.69], [-0.03, -7.31, 9.62], [0.01, -4.85, 11.69], [2.09, -6.08, 11.69], [-2.11, -8.5, 11.71], [0.03, -9.7, 11.73], [4.21, -7.28, 13.76], [0.0, -7.28, 13.76], [2.1, -6.07, 15.8], [0.0, -4.86, 15.8], [0.0, -9.71, 15.8], [-2.1, -8.5, 15.8], [4.21, -7.28, 17.85], [0.0, -7.28, 17.85], [0.0, -4.86, 19.9], [2.1, -6.07, 19.9], [-2.1, -8.5, 19.9], [0.0, -9.71, 19.9], [4.21, -7.28, 21.95], [0.0, -7.28, 21.95], [2.09, -6.07, 24.02], [0.03, -4.83, 24.0], [0.03, -9.7, 23.99], [-2.13, -8.51, 24.04], [4.19, -7.27, 26.14], [0.02, -7.24, 25.98], [-1.95, -8.37, 27.53], [-0.18, -9.64, 28.47], [-2.31, -6.2, 8.02], [-3.64, -4.53, 6.91], [2.1, -3.64, 9.69], [-2.14, -3.66, 9.62], [-2.09, -1.21, 11.69], [-0.02, -2.44, 11.69], [-4.21, -4.86, 11.71], [-2.07, -6.06, 11.73], [2.1, -3.64, 13.76], [-2.1, -3.64, 13.76], [0.0, -2.43, 15.8], [-2.1, -1.21, 15.8], [-2.1, -6.07, 15.8], [-4.21, -4.86, 15.8], [2.1, -3.64, 17.85], [-2.1, -3.64, 17.85], [-2.1, -1.21, 19.9], [0.0, -2.43, 19.9], [-4.21, -4.86, 19.9], [-2.1, -6.07, 19.9], [2.1, -3.64, 21.95], [-2.1, -3.64, 21.95], [-0.02, -2.43, 24.08], [-2.07, -1.23, 24.0], [-2.1, -6.04, 24.01], [-4.24, -4.89, 23.95], [-4.22, -7.23, 26.12], [-2.13, -3.74, 26.04], [-4.06, -4.74, 27.86], [-2.81, -6.73, 29.24], [-4.42, -2.56, 8.02], [0.57, -11.82, 6.91], [6.31, -10.93, 9.69], [2.07, -10.95, 9.62], [2.12, -8.49, 11.69], [4.19, -9.73, 11.69], [-0.0, -12.15, 11.71], [-4.18, -2.41, 11.73], [0.0, 0.0, 13.76], [2.1, -10.93, 13.76], [4.21, -9.71, 15.8], [2.1, -8.5, 15.8], [2.1, -13.35, 15.8], [0.0, -12.14, 15.8], [0.0, 0.0, 17.85], [2.1, -10.93, 17.85], [2.1, -8.5, 19.9], [4.21, -9.71, 19.9], [0.0, -12.14, 19.9], [2.1, -13.35, 19.9], [0.0, 0.0, 21.95], [2.1, -10.93, 21.95], [4.19, -9.73, 24.03], [2.13, -8.45, 23.97], [-4.19, -2.45, 24.03], [-0.04, -12.16, 24.04], [-6.26, -3.69, 26.11], [2.16, -10.87, 25.89], [0.3, -12.02, 27.62], [-4.35, -2.58, 28.35], [-0.85, -3.19, 48.37], [0.15, -4.95, 49.09], [-1.0, -6.6, 47.97], [2.18, -12.09, 47.17], [0.14, -8.57, 47.9], [-3.05, -3.04, 47.76], [-1.22, -9.85, 46.68], [0.05, -12.05, 46.56], [-2.6, -3.81, 45.5], [-1.47, -5.79, 45.66], [0.49, -5.53, 44.44], [3.65, -11.0, 44.37], [1.65, -7.55, 44.42], [-1.49, -2.09, 44.44], [0.49, -9.16, 43.28], [1.65, -11.18, 43.27], [-1.09, -2.79, 42.24], [0.07, -4.81, 42.26], [-1.09, -6.44, 41.1], [2.06, -11.9, 41.1], [0.07, -8.45, 41.11], [-3.08, -2.98, 41.09], [-1.09, -10.07, 39.95], [0.08, -12.09, 39.94], [-2.67, -3.7, 38.91], [-1.5, -5.72, 38.93], [0.48, -5.53, 37.77], [3.64, -10.99, 37.77], [1.65, -7.54, 37.78], [-1.5, -2.07, 37.76], [0.49, -9.16, 36.62], [1.65, -11.18, 36.61], [-1.09, -2.79, 35.58], [0.07, -4.81, 35.6], [-1.1, -6.45, 34.49], [2.08, -11.91, 34.45], [0.08, -8.46, 34.43], [-3.07, -3.0, 34.4], [-1.08, -10.13, 33.38], [0.08, -12.12, 33.3], [-2.68, -3.55, 32.17], [-1.52, -5.68, 32.3], [0.61, -5.68, 31.67], [3.8, -11.17, 31.07], [1.63, -7.58, 31.07], [-1.41, -2.22, 30.86], [0.54, -9.46, 30.37], [1.74, -11.28, 30.12], [-4.01, -5.01, 48.37], [-3.01, -6.77, 49.09], [2.15, -4.78, 47.97], [5.34, -10.27, 47.17], [3.29, -6.74, 47.9], [0.11, -1.22, 47.76], [1.93, -8.03, 46.68], [3.21, -10.23, 46.56], [0.55, -1.99, 45.5], [1.69, -3.97, 45.66], [-2.67, -7.35, 44.44], [0.5, -12.82, 44.37], [-1.5, -9.37, 44.42], [-4.65, -3.91, 44.44], [3.64, -7.34, 43.28], [4.81, -9.36, 43.27], [-4.25, -4.61, 42.24], [-3.08, -6.63, 42.26], [2.06, -4.62, 41.1], [5.22, -10.08, 41.1], [3.23, -6.63, 41.11], [0.07, -1.16, 41.09], [2.06, -8.25, 39.95], [3.23, -10.27, 39.94], [0.49, -1.88, 38.91], [1.65, -3.9, 38.93], [-2.67, -7.35, 37.77], [0.49, -12.81, 37.77], [-1.5, -9.36, 37.78], [-4.66, -3.9, 37.76], [3.64, -7.34, 36.62], [4.81, -9.36, 36.61], [-4.25, -4.61, 35.58], [-3.08, -6.63, 35.6], [2.08, -4.62, 34.49], [5.22, -10.1, 34.47], [3.2, -6.65, 34.44], [0.08, -1.18, 34.42], [2.1, -8.35, 33.33], [3.28, -10.32, 33.24], [0.37, -1.81, 32.2], [1.67, -3.84, 32.29], [-2.68, -7.26, 31.19], [0.6, -12.98, 31.18], [-1.6, -9.33, 31.17], [-4.59, -4.05, 31.01], [3.83, -7.68, 30.55], [4.92, -9.47, 29.92]], "relaxed_positions_A": [[-0.21, -9.84, 8.02], [-1.53, -8.17, 6.91], [4.2, -7.28, 9.69], [-0.03, -7.31, 9.62], [0.01, -4.85, 11.69], [2.09, -6.08, 11.69], [-2.11, -8.5, 11.71], [0.03, -9.7, 11.73], [4.21, -7.28, 13.76], [0.0, -7.28, 13.76], [2.1, -6.07, 15.8], [0.0, -4.86, 15.8], [0.0, -9.71, 15.8], [-2.1, -8.5, 15.8], [4.21, -7.28, 17.85], [0.0, -7.28, 17.85], [0.0, -4.86, 19.9], [2.1, -6.07, 19.9], [-2.1, -8.5, 19.9], [0.0, -9.71, 19.9], [4.21, -7.28, 21.95], [0.0, -7.28, 21.95], [2.09, -6.07, 23.98], [0.03, -4.84, 24.0], [0.04, -9.7, 23.98], [-2.13, -8.5, 24.09], [4.18, -7.29, 26.14], [0.03, -7.24, 26.02], [-1.97, -8.39, 27.51], [-0.28, -9.7, 28.54], [-2.31, -6.2, 8.02], [-3.64, -4.53, 6.91], [2.1, -3.64, 9.69], [-2.14, -3.66, 9.62], [-2.09, -1.21, 11.69], [-0.02, -2.44, 11.69], [-4.21, -4.86, 11.71], [-2.07, -6.06, 11.73], [2.1, -3.64, 13.76], [-2.1, -3.64, 13.76], [0.0, -2.43, 15.8], [-2.1, -1.21, 15.8], [-2.1, -6.07, 15.8], [-4.21, -4.86, 15.8], [2.1, -3.64, 17.85], [-2.1, -3.64, 17.85], [-2.1, -1.21, 19.9], [0.0, -2.43, 19.9], [-4.21, -4.86, 19.9], [-2.1, -6.07, 19.9], [2.1, -3.64, 21.95], [-2.1, -3.64, 21.95], [-0.02, -2.43, 24.03], [-2.08, -1.23, 24.0], [-2.1, -6.04, 24.0], [-4.24, -4.88, 23.97], [-4.25, -7.23, 26.14], [-2.13, -3.72, 26.06], [-4.08, -4.73, 27.83], [-2.82, -6.81, 29.28], [-4.42, -2.56, 8.02], [0.57, -11.82, 6.91], [6.31, -10.93, 9.69], [2.07, -10.95, 9.62], [2.12, -8.49, 11.69], [4.19, -9.73, 11.69], [-0.0, -12.15, 11.71], [-4.18, -2.41, 11.73], [0.0, 0.0, 13.76], [2.1, -10.93, 13.76], [4.21, -9.71, 15.8], [2.1, -8.5, 15.8], [2.1, -13.35, 15.8], [0.0, -12.14, 15.8], [0.0, 0.0, 17.85], [2.1, -10.93, 17.85], [2.1, -8.5, 19.9], [4.21, -9.71, 19.9], [0.0, -12.14, 19.9], [2.1, -13.35, 19.9], [0.0, 0.0, 21.95], [2.1, -10.93, 21.95], [4.2, -9.73, 23.99], [2.13, -8.46, 23.97], [-4.19, -2.44, 24.02], [-0.03, -12.16, 24.06], [-6.28, -3.69, 26.11], [2.17, -10.86, 25.92], [0.29, -12.02, 27.61], [-4.42, -2.61, 28.41], [-0.87, -3.2, 48.42], [0.14, -4.96, 49.14], [-1.01, -6.61, 48.02], [2.17, -12.1, 47.23], [0.13, -8.58, 47.95], [-3.06, -3.05, 47.82], [-1.23, -9.86, 46.73], [0.04, -12.06, 46.61], [-2.61, -3.83, 45.55], [-1.48, -5.8, 45.71], [0.47, -5.54, 44.5], [3.64, -11.01, 44.42], [1.64, -7.56, 44.47], [-1.51, -2.1, 44.49], [0.47, -9.17, 43.34], [1.64, -11.19, 43.32], [-1.1, -2.8, 42.3], [0.06, -4.82, 42.31], [-1.1, -6.45, 41.15], [2.05, -11.91, 41.15], [0.06, -8.46, 41.16], [-3.09, -3.0, 41.14], [-1.1, -10.09, 40.01], [0.07, -12.1, 39.99], [-2.68, -3.71, 38.97], [-1.52, -5.73, 38.98], [0.47, -5.54, 37.82], [3.63, -11.0, 37.82], [1.64, -7.55, 37.83], [-1.51, -2.09, 37.81], [0.47, -9.17, 36.68], [1.64, -11.19, 36.66], [-1.1, -2.8, 35.64], [0.06, -4.82, 35.65], [-1.11, -6.45, 34.52], [2.07, -11.91, 34.48], [0.07, -8.46, 34.49], [-3.08, -3.01, 34.47], [-1.09, -10.15, 33.44], [0.08, -12.14, 33.34], [-2.72, -3.57, 32.23], [-1.54, -5.7, 32.34], [0.57, -5.68, 31.68], [3.8, -11.18, 31.09], [1.62, -7.58, 31.11], [-1.42, -2.23, 30.96], [0.51, -9.46, 30.4], [1.73, -11.26, 30.15], [-4.02, -5.02, 48.42], [-3.02, -6.78, 49.14], [2.14, -4.79, 48.02], [5.32, -10.28, 47.23], [3.28, -6.76, 47.95], [0.1, -1.23, 47.82], [1.92, -8.04, 46.73], [3.2, -10.24, 46.61], [0.54, -2.0, 45.55], [1.68, -3.98, 45.71], [-2.68, -7.36, 44.5], [0.49, -12.83, 44.42], [-1.51, -9.38, 44.47], [-4.66, -3.92, 44.49], [3.63, -7.35, 43.34], [4.8, -9.37, 43.32], [-4.26, -4.62, 42.3], [-3.09, -6.64, 42.31], [2.05, -4.63, 41.15], [5.21, -10.09, 41.15], [3.22, -6.64, 41.16], [0.06, -1.18, 41.14], [2.05, -8.26, 40.01], [3.22, -10.28, 39.99], [0.47, -1.89, 38.97], [1.64, -3.91, 38.98], [-2.68, -7.36, 37.82], [0.48, -12.82, 37.82], [-1.52, -9.37, 37.83], [-4.67, -3.91, 37.81], [3.63, -7.35, 36.68], [4.8, -9.37, 36.66], [-4.26, -4.62, 35.64], [-3.09, -6.64, 35.65], [2.06, -4.62, 34.52], [5.22, -10.1, 34.5], [3.18, -6.66, 34.5], [0.07, -1.19, 34.49], [2.08, -8.36, 33.37], [3.27, -10.33, 33.29], [0.37, -1.81, 32.26], [1.65, -3.86, 32.34], [-2.7, -7.29, 31.21], [0.6, -12.98, 31.17], [-1.61, -9.35, 31.25], [-4.61, -4.07, 31.05], [3.82, -7.68, 30.56], [4.9, -9.47, 29.95]], "largest_force_eV_per_A": 0.065}, "notes_on_the_results": {"warnings": ["LaSeF's bare levels, and so the dipole, are those of its partly filled plane, and may be far from a real surface's. So may the line-up, where the crystals hardly bond.", "The joined cell has rearranged, moving an atom of F in LaSeF by 1.6 Å, and another search could end elsewhere."]}, "run_times": ["structure search with the learned potential PET-MAD and D3 (186 atoms): 456 s on 16 vCPUs (AMD EPYC).", "r²SCAN+rVV10 potentials and edges of a bulk crystal in our DFT code, 2 runs (6 to 8 atoms): 6 to 7 s each on 16 vCPUs (AMD EPYC).", "HSE06 band edges of a bulk crystal in our DFT code, 2 runs (6 to 8 atoms): 10 to 20 s each on 16 vCPUs (AMD EPYC, Intel Xeon).", "r²SCAN+rVV10 relaxation of a slab in our DFT code, 5 runs (90 to 186 atoms): 73 to 583 s each on 16 vCPUs (AMD EPYC, Intel Xeon).", "r²SCAN+rVV10 single point of a slab in our DFT code, 5 runs (90 to 186 atoms): 63 to 428 s each on 16 vCPUs (AMD EPYC, Intel Xeon)."]}